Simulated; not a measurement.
{"property": "segregation of a dopant, solute or vacancy to a planar fault", "host": "W", "host_structure": "bcc", "fault": "coherent twin boundary on (1 1 2)", "guest": "La on a site of W", "series": ["Guests on sites of W at the coherent twin boundary on (1 1 2) in bcc W"], "definition": "A segregation energy is that of the cell with the guest at a site, less that with it at the reference, 9.1 Å from the fault's middle. A negative one means that the fault binds the guest. The crystal is mirrored across the boundary.", "method": "r²SCAN, with plane waves and PAW, in a fixed periodic cell of 168 sites, in which the faults lie 18 Å apart and the guest 9.0 Å from its images. The learned potential PET-MAD, which knows no charge, relaxed 15 starts, with the guest or its neighbours pushed off each site. r²SCAN relaxed every atom, from each ideal site, keeping each start's symmetry, with each grain's centre held sideways, and also the joint centre of the two twin planes. The plane waves faded out smoothly about a cutoff of 330 eV, with Gaussian smearing of 0.2 eV, and energies are taken to zero width. It was relaxed on 4×4×1 k-points, and its energy is on 7×7×2. The DFT code's search for lower electronic states ran on each final structure, on the coarser mesh, and included magnetic ones. PBEsol and RPBE repeated the main sites as single points on r²SCAN's structures, at 330 and 330 eV. The structures were scaled by 0.995 for PBEsol and 1.009 for RPBE, which brings the pure host to that functional's own volume. There is no spin–orbit coupling, and no vibration or temperature. Neighbours are listed out to 3.35 Å, or to 1.22 times the nearest one's distance if that is more.", "known_errors": "These segregation energies haven't been checked against measurements. Wider or longer cells, or denser k-meshes, moved the energies of ten substitutional solutes in nonmagnetic elemental metals by 0.005 eV (5%) on average, and at most by 0.02. Larger cells weren't tried in compounds. A search with three times the starts and no symmetry changed one of 13 cases drawn at random, none of them an interstitial, by over 0.01 eV. That was Ni in TiN, by 0.06, which can leave its site in several directions. A metal's expansion is an estimate, corrected by the finer mesh's stress and a guessed stiffness, and can differ by 0.05 Å from its relaxed structure's.", "segregation_energy_on_the_site_nearest_the_fault's_middle_eV": {"r2SCAN": -0.269, "PBEsol": -0.176, "RPBE": -0.261}, "agreement": "The methods agree on the sign. They span 0.093, or 40% of their mean size.", "lowest_site_near_the_fault": {"height_ang": -1.37, "segregation_energy_eV": {"r2SCAN": -0.824, "PBEsol": -0.671, "RPBE": -0.71}}, "sites": [{"height_ang": 0.0, "segregation_energy_eV": {"r2SCAN": -0.269, "PBEsol": -0.176, "RPBE": -0.261}, "r2SCAN": {"without_the_guest": {"neighbours_ang": "2 W at 2.744, 6 W at 2.787, 4 W at 3.190, 2 W at 3.215", "bader_charge_e": 0.02}, "neighbours_ang": "1 W at 2.828, 1 W at 2.846, 2 W at 2.869, 4 W at 2.875, 4 W at 3.242, 2 W at 3.288", "move_off_the_site_ang": 0.01, "bader_charge_e": 0.58, "segregation_on_the_coarser_mesh_eV": -0.261}}, {"height_ang": -1.37, "segregation_energy_eV": {"r2SCAN": -0.824, "PBEsol": -0.671, "RPBE": -0.71}, "r2SCAN": {"without_the_guest": {"neighbours_ang": "1 W at 2.721, 2 W at 2.729, 3 W at 2.743, 2 W at 2.788, 1 W at 3.154, 2 W at 3.161, 2 W at 3.190", "bader_charge_e": -0.02}, "neighbours_ang": "1 W at 2.741, 3 W at 2.830, 1 W at 2.838, 2 W at 2.844, 1 W at 2.918, 2 W at 3.221, 2 W at 3.288, 1 W at 3.309", "move_off_the_site_ang": 0.15, "bader_charge_e": 0.51, "segregation_on_the_coarser_mesh_eV": -0.811}}, {"height_ang": -2.63, "segregation_energy_eV": {"r2SCAN": -0.165}, "r2SCAN": {"without_the_guest": {"neighbours_ang": "2 W at 2.729, 3 W at 2.743, 2 W at 2.752, 1 W at 2.785, 4 W at 3.163, 1 W at 3.172, 1 W at 3.215", "bader_charge_e": 0.0}, "neighbours_ang": "2 W at 2.755, 1 W at 2.773, 1 W at 2.795, 1 W at 2.809, 2 W at 2.814, 1 W at 2.829, 4 W at 3.250, 1 W at 3.272, 1 W at 3.288", "move_off_the_site_ang": 0.04, "bader_charge_e": 0.41, "segregation_on_the_coarser_mesh_eV": -0.14}}, {"height_ang": -7.81, "segregation_energy_eV": {"r2SCAN": 0.002}, "r2SCAN": {"without_the_guest": {"neighbours_ang": "7 W at 2.745, 1 W at 2.749, 6 W at 3.170", "bader_charge_e": 0.0}, "neighbours_ang": "2 W at 2.785, 4 W at 2.794, 1 W at 2.806, 1 W at 2.812, 5 W at 3.245, 1 W at 3.250", "move_off_the_site_ang": 0.01, "bader_charge_e": 0.44, "segregation_on_the_coarser_mesh_eV": 0.02}}, {"height_ang": -9.11, "role": "the reference", "stands_at_eV": 0.0, "r2SCAN": {"without_the_guest": {"neighbours_ang": "8 W at 2.745, 6 W at 3.169", "bader_charge_e": 0.0}, "neighbours_ang": "2 W at 2.787, 4 W at 2.794, 2 W at 2.809, 6 W at 3.245", "move_off_the_site_ang": 0.0, "bader_charge_e": 0.44}}], "relaxation_volume_at_the_reference_from_the_cell's_pressure_r2SCAN_ang3": 8.0, "clean_fault_r2SCAN": {"energy_mJ_per_m2": 827, "expansion_along_the_normal_ang": 0.09, "volume_for_each_site_ang3": 16.0}, "perfect_crystal_r2SCAN": {"space_group": "Im-3m (229)", "unstrained_cell_to_which_the_indices_refer": {"a_ang": 3.169, "b_ang": 3.169, "c_ang": 3.169, "alpha": 90.0, "beta": 90.0, "gamma": 90.0}, "bulk_modulus_at_fixed_shape_and_sites_GPa": 319}, "structures_r2SCAN": {"about": "The atoms are those nearest the guest, in Å from it, with z along the fault's normal.", "cell_ang": [[0.0, -8.963, 0.0], [8.233, 4.482, 0.0], [0.0, 0.0, 36.425]], "at_a_height_of_0.0_ang": ["La 0.000 0.000 0.000", "W -2.828 0.000 0.000", "W 2.846 0.000 0.000", "W -0.914 0.000 -2.719", "W -0.914 0.000 2.719", "W 0.976 -2.298 -1.426", "W 0.976 -2.298 1.426", "W 0.976 2.298 -1.426", "W 0.976 2.298 1.426", "W -1.838 2.270 -1.407", "W -1.838 2.270 1.407", "W -1.838 -2.270 -1.407", "W -1.838 -2.270 1.407", "W 1.876 0.000 -2.701", "W 1.876 0.000 2.701", "W -0.011 -4.482 0.000", "W -3.652 0.000 -2.656", "W -3.652 0.000 2.656", "W 3.689 -2.239 -1.389", "W 3.689 -2.239 1.389", "W 3.689 2.239 -1.389", "W 3.689 2.239 1.389", "W 0.034 -2.247 -3.967", "W 0.034 -2.247 3.967", "W 0.034 2.247 -3.967", "W 0.034 2.247 3.967"], "at_the_reference": ["La 0.000 0.000 0.000", "W 2.787 0.000 0.000", "W -2.787 0.000 0.000", "W -0.926 2.281 1.323", "W 0.926 2.281 -1.323", "W -0.926 -2.281 1.323", "W 0.926 -2.281 -1.323", "W -0.934 0.000 -2.649", "W 0.934 0.000 2.649", "W -1.876 2.285 -1.334", "W 1.876 2.285 1.334", "W -1.876 -2.285 -1.334", "W 1.876 -2.285 1.334", "W -1.860 0.000 2.662", "W 1.860 0.000 -2.662", "W -3.652 -2.241 1.311", "W 3.652 2.241 -1.311", "W -3.652 2.241 1.311", "W 3.652 -2.241 -1.311", "W 0.000 -4.482 0.000", "W 3.673 0.000 2.607", "W -3.673 0.000 -2.607", "W 0.006 2.248 3.913", "W -0.006 2.248 -3.913", "W 0.006 -2.248 3.913", "W -0.006 -2.248 -3.913"]}, "run_times": ["r²SCAN relaxation of the perfect crystal, in the DFT code (1 atoms): 11 s on 8 vCPUs (AMD EPYC).", "a search of a boundary's structures on the learned potential PET-MAD (28 atoms): 39 s on 16 vCPUs (Intel Xeon).", "r²SCAN relaxation of a fault, with single points of it and of the perfect crystal, in the DFT code (28 atoms): 978 s on 16 vCPUs (AMD EPYC).", "a search of a guest's sites and forms on the learned potential PET-MAD (168 atoms): 39 s on 16 vCPUs (Intel Xeon).", "r²SCAN runs of the wide cell without a guest, in the DFT code, 2 runs (168 atoms): 219 to 742 s each on 16 vCPUs (AMD EPYC, AMD EPYC 9755).", "r²SCAN relaxation and single point of a guest at one site, in the DFT code, 5 runs (168 atoms): 2,043 to 3,190 s each on 32 vCPUs (AMD EPYC 9755, Intel Xeon).", "PBEsol search for the perfect crystal's volume, in the DFT code (1 atoms): 5 s on 8 vCPUs (AMD EPYC).", "PBEsol single points on r²SCAN's structures, in the DFT code, 3 runs (168 atoms): 1,357 to 1,894 s each on 16 vCPUs (AMD EPYC, AMD EPYC 9755).", "RPBE search for the perfect crystal's volume, in the DFT code (1 atoms): 5 s on 8 vCPUs (AMD EPYC).", "RPBE single points on r²SCAN's structures, in the DFT code, 3 runs (168 atoms): 1,236 to 2,685 s each on 16 vCPUs (AMD EPYC 9755, Intel Xeon, Intel Xeon 6975P-C)."]}